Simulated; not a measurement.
{"material": "I4/mmm TiAl₃(101) on Ibam Ba₂ZnAs₂(110)", "family": "metals on semiconductors and insulators", "design": {"substrate": "Ba2ZnAs2", "film": "TiAl3", "fit": 1}, "method": "One abrupt interface between two stoichiometric slabs in vacuum, at 0 K, with the film strained to the substrate. Indices are on the axes of each space group's standard setting. Each crystal was relaxed beforehand in r²SCAN+rVV10 in VASP. The learned potential PET-MAD ranked its faces and endings, and with D3 chose the arrangement, and but for magnetic metals and some other magnets set the film's thinning and inner displacements and each slab's far face, which DFT holds as they are. r²SCAN+rVV10 in our DFT code (PAW, 480 eV, dipole correction) relaxed up to 6 Å on each side of the interface, and the same atoms of each slab alone, for up to three pairs of endings. The values are those of the pair with the highest work of separation less the cost of its two cuts, which is the potential's less what the bare slabs gain in DFT. Band edges are those of the unstrained bulk crystals in HSE06, plus any spin–orbit shift from r²SCAN in VASP, lined up by the atoms' potentials in each slab's middle, and followed to the interface along any field there.", "check_against_measurements": {"summary": "The barriers were compared with published measurements on 249 pairs, whatever face was measured and with a pair's two barriers related by its measured gap, and were 0.45 eV off for electrons and 0.53 for holes (root mean square), with the largest misses on wide gaps. Their differences between two substrates under one metal beat predicting none, though for electrons only narrowly without the gaps of over 5 eV, but those between two metals on one substrate didn't: they were 0.44 eV off against 0.38, though 70% of those measured at 0.2 eV or more had the right sign. The works were compared with those of 62 pairs, mostly from liquid drops on ceramics or glass and then raised by 28% (the median by which the solid metals' calculated surface energies exceed their liquids' measured surface tensions), and were 0.76 J/m² too high on average, most of all on nitrides, SiC and diamond, and their differences were worse than predicting none (1.04 against 0.54 J/m²). The dipole is unchecked. Where two metals' barriers were calculated to differ by 0.65 eV or more, the measured difference was typically a third of that, so a ranking of metals is the calculation's, and may not hold in real contacts. The 25 electron barriers that were calculated at 0.6 eV or less, with 1.5 eV or more for holes, were 0.5 eV too low on average. About a fifth of the library was added after this comparison: most of its magnets, ordered alloys and semimetals, every crystal of over 24 atoms, and those with Pr, Nd or a noble gas. Eleven electron barriers with those metals, seven of them Cr's, were then 0.77 eV off, or 0.43 without Cr on BN, which was 2.2 eV too low. Three more were stopped unfinished.", "properties": {"electron barrier": {"bar": "missed, with an error in a change of substrate of 0.63 eV, against a bar of 0.40 and 1.31 for predicting no change", "least_change_taken_as_resolved": "0.65 eV"}, "hole barrier": {"bar": "missed, with an error in a change of substrate of 0.80 eV, against a bar of 0.40 and 1.71 for predicting no change", "least_change_taken_as_resolved": "0.8 eV"}}, "failed": {"a barrier's change between two metals on one substrate": "an error of 0.44 eV, against a bar of 0.40 and 0.38 for predicting no change", "work of separation": "an error in a change of 1.04 J/m², against a bar of 0.45 and 0.54 for predicting no change"}}, "known_limit": "Against measurements of liquid metals on crystals with a gap, this method's works of separation did worse than predicting no change. They are those of ideal, clean faces, and can be many times the measured ones, above all on diamond, SiC and nitrides. Our DFT code often warns that a k-mesh, which is shifted off Γ, lacks the crystal's symmetry. For 107 bulk crystals with that warning, the HSE06 gaps were within 0.1 eV of VASP's. Its effect on the slabs is untested.", "warnings": ["Nothing tests how far the two crystals would react in time, or whether this interface could be grown. Other faces, endings or oxygen contents can give very different values."], "caution": "Some of these results are doubtful; see the notes after them.", "substrate": {"formula": "Ba2ZnAs2", "space_group": "Ibam", "lattice_lengths_A": [6.881, 13.437, 6.543], "face": "(110)", "cells_in_the_ending": 1, "outer_planes_before_relaxing": "Ba, As at 0.8 Å, Ba at 1.7 Å, As at 2.1 Å", "on_the_relaxed_bare_face": "each element's outermost atom lies at a depth of 0.0 Å for Ba, 0.7 Å for As and 2.6 Å for Zn", "hse06_gap_eV": 1.12, "r2scan_rvv10_gap_without_spin_orbit_coupling_eV": 0.87, "spin_orbit_coupling_included": true, "bare_ionisation_energy_eV": 2.54, "bare_electron_affinity_eV": 1.42}, "film": {"formula": "TiAl3", "space_group": "I4/mmm", "lattice_lengths_A": [3.816, 3.816, 8.548], "face": "(101)", "cells_in_the_ending": 1, "outer_planes_before_relaxing": "Al, Ti at 0.9 Å, Al at 1.7 Å, Al at 2.6 Å", "on_the_relaxed_bare_face": "each element's outermost atom lies at a depth of 0.0 Å for Al and 0.8 Å for Ti", "note": "The lattice lengths are the unstrained crystal's, and the bare levels the strained film's.", "bare_work_function_eV": 4.4}, "fit": "8 cells of TiAl₃(101) on 3 of Ba₂ZnAs₂(110), with [12-1] along [1-13], in 148.2 Å² and 248 atoms; the film is strained by +4.8% and −1.1% in the plane and −0.1% along its normal", "values": {"electron_barrier_eV": 0.37, "hole_barrier_eV": 0.75, "work_of_separation_J_per_m2": 0.89, "shortest_distance_across_A": 2.47, "interface_dipole_eV": 2.61}, "standard_errors": {}, "definitions": {"electron_barrier_eV": "The substrate's conduction edge less the Fermi level.", "hole_barrier_eV": "The Fermi level less the substrate's valence edge.", "work_of_separation_J_per_m2": "The energy to part the interface into two relaxed slabs, with the film still strained.", "shortest_distance_across_A": "The shortest distance between an atom of the substrate and one of the film.", "interface_dipole_eV": "How far joining raises the film's levels against the substrate's, from where a common vacuum level puts them."}, "search": ["the learned potential PET-MAD, with D3's dispersion, relaxed 32 placings of 2 pairs of endings, and has a work of separation of 0.81 J/m² for this one", "Ba₂ZnAs₂ ends, before relaxing and in one cell of its face, in Ba, As at 0.8 Å, Ba at 1.7 Å, As at 2.1 Å", "TiAl₃ ends, before relaxing and in one cell of its face, in Al, Ti at 0.9 Å, Al at 1.7 Å, Al at 2.6 Å"], "other_endings": ["in the same DFT with TiAl₃ ending in Al, Al at 0.9 Å, Ti at 1.7 Å, Al at 2.6 Å, which ranks 0.07 J/m² behind: electron barrier 0.52 eV, hole barrier 0.60 eV, dipole +2.15 eV and work of separation 0.83 J/m², with a bare work function of 4.09 eV for TiAl₃ and Al–As nearest across (its joined cell's furthest atom, of Al, moved 2.84 Å; less sure, for a rearranged joined cell)"], "bonding": "shortest distance across 2.47 Å (Al–As, the film's atom first); contacts within 1.17 times their covalent radii and 0.7 Å of both atoms' shortest: Al–As 2.7 per nm² at 2.47–2.72 Å, Ti–As 2.0 per nm² at 2.58–2.71 Å, Ti–Ba 2.7 per nm² at 3.21–4.14 Å, Al–Ba 5.4 per nm² at 3.26–3.88 Å", "structure": {"cell_A": [[-9.814, -7.548, 0.0], [9.814, -7.548, 0.0], [0.0, 0.0, 51.84]], "symbols": "Ba As Ba As Zn Zn As Ba As Ba Ba As Ba As Zn Zn As Ba As Ba Ba As Ba As Zn Zn As Ba As Ba Ba As Ba As Zn Zn As Ba As Ba Ba As Ba As Zn Zn As Ba As Ba Ba As Ba As Zn Zn As Ba As Ba Ba As Ba As Zn Zn As Ba As Ba Ba As Ba As Zn Zn As Ba As Ba Ba As Ba As Zn Zn As Ba As Ba Ba As Ba As Zn Zn As Ba As Ba Ba As Ba As Zn Zn As Ba As Ba Ba As Ba As Zn Zn As Ba As Ba Al Al Ti Al Al Al Ti Al Al Al Ti Al Al Al Ti Al Al Al Ti Al Al Al Ti Al Al Al Ti Al Al Al Ti Al Al Al Ti Al Al Al Ti Al Al Al Ti Al Al Al Ti Al Al Al Ti Al Al Al Ti Al Al Al Ti Al Al Al Ti Al Al Al Ti Al Al Al Ti Al Al Al Ti Al Al Al Ti Al Al Al Ti Al Al Al Ti Al Al Al Ti Al Al Al Ti Al Al Al Ti Al Al Al Ti Al Al Al Ti Al Al Al Ti Al Al Al Ti Al Al Al Ti Al Al Al Ti Al Al Al Ti Al", "substrate_atoms": 120, "positions_from_the_learned_potential_A": [[-3.28, -6.32, 6.79], [-0.0, -6.32, 7.46], [-0.0, -3.15, 8.33], [-3.28, -3.87, 8.77], [-1.58, -5.73, 9.38], [1.58, -5.73, 9.39], [-0.0, -0.09, 9.85], [6.54, -8.41, 10.22], [-0.0, -5.03, 11.24], [-3.27, -4.98, 12.03], [0.0, -1.98, 12.72], [6.54, -9.48, 13.55], [-0.0, -6.2, 14.43], [-3.27, -6.91, 14.87], [4.91, -8.82, 15.44], [-1.64, -1.28, 15.44], [-0.0, -3.19, 16.01], [-3.27, -3.89, 16.46], [6.54, -8.17, 17.33], [-0.0, -0.57, 18.16], [0.0, -5.12, 18.85], [-3.27, -5.07, 19.67], [6.54, -9.34, 20.55], [0.0, -2.49, 20.99], [1.64, -4.41, 21.56], [-1.64, -4.41, 21.56], [-0.0, -6.33, 22.14], [-3.27, -7.03, 22.58], [-3.27, -3.76, 23.46], [-0.0, -3.7, 24.28], [6.54, -8.26, 24.97], [0.03, -0.61, 25.78], [-3.25, -4.88, 26.71], [-0.03, -5.6, 27.25], [1.5, -7.59, 27.59], [-1.53, -7.67, 27.71], [6.52, -9.43, 28.12], [-0.0, -2.57, 28.83], [-2.99, -7.15, 31.24], [0.17, -6.67, 30.44], [3.27, -6.32, 6.79], [6.54, -6.32, 7.46], [-3.27, -10.7, 8.33], [3.27, -3.87, 8.77], [4.96, -5.73, 9.38], [-1.69, -13.28, 9.39], [-3.27, -7.64, 9.85], [-6.55, -8.41, 10.22], [-3.27, -12.58, 11.24], [3.27, -4.98, 12.03], [-3.27, -9.53, 12.72], [-6.54, -9.48, 13.55], [6.54, -6.2, 14.43], [3.27, -6.91, 14.87], [1.64, -1.28, 15.44], [-4.91, -8.82, 15.44], [-3.27, -10.74, 16.01], [3.27, -3.89, 16.46], [-6.54, -8.17, 17.33], [-3.27, -8.12, 18.16], [6.54, -5.12, 18.85], [3.27, -5.07, 19.67], [-6.54, -9.34, 20.55], [-3.27, -10.04, 20.99], [-1.64, -11.96, 21.56], [4.91, -4.41, 21.56], [6.54, -6.33, 22.14], [3.27, -7.03, 22.58], [3.27, -3.76, 23.46], [-3.27, -11.25, 24.28], [-6.54, -8.26, 24.97], [-3.18, -8.17, 25.91], [3.32, -4.83, 26.91], [6.53, -5.56, 27.21], [8.19, -7.54, 27.58], [5.02, -7.53, 27.61], [-6.48, -9.39, 28.32], [-3.24, -10.22, 29.53], [3.47, -6.52, 30.53], [6.74, -7.03, 30.31], [-0.0, -13.87, 6.79], [-6.54, -6.32, 7.46], [3.27, -10.7, 8.33], [-0.0, -11.42, 8.77], [1.69, -13.28, 9.38], [-4.97, -5.73, 9.39], [3.27, -7.64, 9.85], [-0.0, -8.41, 10.22], [3.27, -12.58, 11.24], [-0.0, -12.53, 12.03], [3.27, -9.53, 12.72], [-0.0, -9.48, 13.55], [-6.54, -6.2, 14.43], [0.0, -14.45, 14.87], [-1.64, -8.82, 15.44], [1.64, -8.82, 15.44], [3.27, -10.74, 16.01], [0.0, -11.44, 16.46], [0.0, -8.17, 17.33], [3.27, -8.12, 18.16], [-6.54, -5.12, 18.85], [-0.0, -12.61, 19.67], [-0.0, -9.34, 20.55], [3.27, -10.04, 20.99], [-4.91, -4.41, 21.56], [1.64, -11.96, 21.56], [-6.54, -6.33, 22.14], [0.0, -14.58, 22.58], [0.0, -11.3, 23.46], [3.27, -11.25, 24.28], [0.0, -8.26, 24.97], [3.25, -8.14, 25.95], [-0.0, -12.35, 26.83], [-6.43, -5.6, 27.16], [-4.94, -7.69, 27.56], [-8.16, -7.59, 27.61], [0.07, -9.4, 28.42], [3.35, -10.03, 29.12], [0.01, -14.39, 29.41], [-6.8, -6.65, 30.19], [-0.81, -5.2, 45.05], [0.93, -3.31, 44.31], [2.87, -5.21, 43.49], [0.02, -5.2, 42.55], [2.07, -3.32, 41.71], [-0.81, -3.32, 40.85], [1.23, -5.2, 39.99], [-1.64, -5.21, 39.12], [0.42, -3.32, 38.25], [2.47, -5.2, 37.38], [-0.38, -5.27, 36.46], [1.66, -3.27, 35.67], [-1.17, -3.35, 34.8], [1.03, -4.93, 33.77], [2.98, -7.17, 32.95], [-0.24, -3.28, 32.19], [4.1, -10.86, 45.05], [5.83, -8.98, 44.31], [-2.04, -3.32, 43.49], [4.93, -10.86, 42.55], [6.98, -8.98, 41.71], [4.1, -8.98, 40.85], [-3.68, -3.32, 39.99], [3.27, -10.87, 39.12], [5.33, -8.98, 38.25], [-2.41, -3.29, 37.42], [4.53, -10.86, 36.56], [6.56, -8.97, 35.64], [3.75, -9.03, 34.78], [-3.95, -3.38, 33.93], [-1.99, -5.37, 33.15], [4.93, -9.15, 32.31], [4.1, -3.32, 45.05], [-3.98, -8.98, 44.31], [-2.04, -10.87, 43.49], [-4.89, -10.86, 42.55], [-2.84, -8.98, 41.71], [-5.72, -8.98, 40.85], [-3.68, -10.86, 39.99], [3.27, -3.32, 39.12], [-4.49, -8.98, 38.25], [-2.41, -10.89, 37.41], [-5.31, -10.88, 36.53], [-3.33, -9.11, 35.71], [-6.16, -8.99, 34.88], [-4.05, -10.76, 33.77], [-2.08, -12.72, 33.06], [-4.95, -8.69, 32.29], [-0.81, -1.43, 45.05], [-8.89, -7.09, 44.31], [-6.94, -8.98, 43.49], [0.02, -1.43, 42.55], [-7.74, -7.09, 41.71], [9.01, -7.09, 40.85], [1.23, -1.43, 39.99], [-1.64, -1.43, 39.12], [0.42, -14.64, 38.25], [-7.38, -8.96, 37.42], [-0.41, -1.42, 36.51], [-8.23, -7.05, 35.65], [8.61, -7.06, 34.78], [0.84, -1.42, 33.85], [2.91, -3.13, 32.96], [-0.06, -14.69, 32.05], [4.1, -7.09, 45.05], [5.83, -5.2, 44.31], [7.78, -7.09, 43.49], [4.93, -7.09, 42.55], [-2.84, -12.75, 41.71], [4.1, -5.2, 40.85], [6.14, -7.09, 39.99], [3.27, -7.09, 39.12], [5.33, -5.2, 38.25], [7.36, -7.07, 37.38], [4.51, -7.07, 36.48], [6.53, -5.15, 35.6], [3.73, -5.16, 34.69], [5.77, -7.08, 33.84], [7.79, -8.99, 33.13], [4.85, -5.1, 32.19], [-5.72, -7.09, 45.05], [-3.98, -5.2, 44.31], [-2.04, -7.09, 43.49], [-4.89, -7.09, 42.55], [-2.84, -5.2, 41.71], [-5.72, -5.2, 40.85], [-3.68, -7.09, 39.99], [-6.54, -7.09, 39.12], [-4.49, -5.2, 38.25], [-2.5, -7.1, 37.54], [-5.35, -7.11, 36.6], [-3.3, -5.13, 35.75], [-6.1, -5.2, 34.94], [-4.18, -7.12, 34.16], [-2.03, -8.84, 33.1], [-4.76, -5.36, 32.39], [-0.81, -12.75, 45.05], [0.93, -10.86, 44.31], [2.87, -12.75, 43.49], [0.02, -12.75, 42.55], [2.07, -10.86, 41.71], [-0.81, -10.86, 40.85], [1.23, -12.75, 39.99], [-1.64, -12.75, 39.12], [0.42, -10.86, 38.25], [2.44, -12.75, 37.43], [-0.41, -12.74, 36.51], [1.66, -10.91, 35.65], [-1.17, -10.85, 34.74], [0.83, -12.7, 33.71], [-6.89, -7.04, 33.25], [-0.4, -10.94, 31.97], [-0.81, -8.98, 45.05], [0.93, -7.09, 44.31], [2.87, -8.98, 43.49], [0.02, -8.98, 42.55], [2.07, -7.09, 41.71], [-0.81, -7.09, 40.85], [1.23, -8.98, 39.99], [-1.64, -8.98, 39.12], [0.42, -7.09, 38.25], [2.47, -8.99, 37.38], [-0.38, -8.95, 36.45], [1.77, -7.11, 35.64], [-1.8, -7.12, 35.13], [1.07, -9.42, 33.56], [3.12, -11.04, 33.06], [0.1, -7.18, 33.61]], "relaxed_positions_A": [[-3.28, -6.32, 6.79], [-0.0, -6.32, 7.46], [-0.0, -3.15, 8.33], [-3.28, -3.87, 8.77], [-1.58, -5.73, 9.38], [1.58, -5.73, 9.39], [-0.0, -0.09, 9.85], [6.54, -8.41, 10.22], [-0.0, -5.03, 11.24], [-3.27, -4.98, 12.03], [0.0, -1.98, 12.72], [6.54, -9.48, 13.55], [0.0, -6.2, 14.43], [-3.27, -6.91, 14.87], [4.91, -8.82, 15.44], [-1.64, -1.28, 15.44], [0.0, -3.19, 16.01], [-3.27, -3.89, 16.46], [6.54, -8.17, 17.33], [0.0, -0.57, 18.16], [0.0, -5.12, 18.85], [-3.27, -5.07, 19.67], [6.54, -9.34, 20.55], [0.0, -2.49, 20.99], [1.64, -4.41, 21.56], [-1.64, -4.41, 21.56], [0.0, -6.33, 22.14], [-3.27, -7.03, 22.58], [-3.27, -3.76, 23.46], [0.0, -3.7, 24.28], [6.54, -8.26, 24.97], [-0.01, -0.63, 25.78], [-3.25, -4.95, 26.72], [-0.05, -5.64, 27.25], [1.41, -7.65, 27.57], [-1.88, -7.81, 27.76], [6.53, -9.48, 28.21], [0.1, -2.61, 28.88], [-3.1, -7.11, 31.47], [0.08, -6.7, 30.39], [3.27, -6.32, 6.79], [6.54, -6.32, 7.46], [-3.27, -10.7, 8.33], [3.27, -3.87, 8.77], [4.96, -5.73, 9.38], [-1.69, -13.28, 9.39], [-3.27, -7.64, 9.85], [-6.55, -8.41, 10.22], [-3.27, -12.58, 11.24], [3.27, -4.98, 12.03], [-3.27, -9.53, 12.72], [-6.54, -9.48, 13.55], [6.54, -6.2, 14.43], [3.27, -6.91, 14.87], [1.64, -1.28, 15.44], [-4.91, -8.82, 15.44], [-3.27, -10.74, 16.01], [3.27, -3.89, 16.46], [-6.54, -8.17, 17.33], [-3.27, -8.12, 18.16], [6.54, -5.12, 18.85], [3.27, -5.07, 19.67], [-6.54, -9.34, 20.55], [-3.27, -10.04, 20.99], [-1.64, -11.96, 21.56], [4.91, -4.41, 21.56], [6.54, -6.33, 22.14], [3.27, -7.03, 22.58], [3.27, -3.76, 23.46], [-3.27, -11.25, 24.28], [-6.54, -8.26, 24.97], [-3.17, -8.19, 25.58], [3.3, -4.9, 26.96], [6.53, -5.6, 27.25], [8.2, -7.62, 27.63], [5.08, -7.62, 27.57], [-6.43, -9.42, 28.13], [-3.35, -10.32, 29.6], [3.3, -5.96, 30.7], [6.72, -7.02, 30.32], [-0.0, -13.87, 6.79], [-6.54, -6.32, 7.46], [3.27, -10.7, 8.33], [-0.0, -11.42, 8.77], [1.69, -13.28, 9.38], [-4.97, -5.73, 9.39], [3.27, -7.64, 9.85], [-0.0, -8.41, 10.22], [3.27, -12.58, 11.24], [0.0, -12.53, 12.03], [3.27, -9.53, 12.72], [0.0, -9.48, 13.55], [-6.54, -6.2, 14.43], [0.0, -14.45, 14.87], [-1.64, -8.82, 15.44], [1.64, -8.82, 15.44], [3.27, -10.74, 16.01], [0.0, -11.44, 16.46], [0.0, -8.17, 17.33], [3.27, -8.12, 18.16], [-6.54, -5.12, 18.85], [0.0, -12.61, 19.67], [0.0, -9.34, 20.55], [3.27, -10.04, 20.99], [-4.91, -4.41, 21.56], [1.64, -11.96, 21.56], [-6.54, -6.33, 22.14], [0.0, -14.58, 22.58], [0.0, -11.3, 23.46], [3.27, -11.25, 24.28], [0.0, -8.26, 24.97], [3.24, -8.17, 26.0], [-0.01, -12.38, 26.87], [-6.45, -5.58, 27.12], [-4.57, -7.85, 27.61], [-8.13, -7.58, 27.56], [-0.04, -9.43, 28.41], [3.3, -10.15, 29.04], [0.07, -14.44, 29.47], [-6.6, -6.82, 30.07], [-0.82, -5.2, 45.11], [0.92, -3.31, 44.38], [2.86, -5.2, 43.55], [0.01, -5.2, 42.61], [2.06, -3.31, 41.78], [-0.82, -3.31, 40.92], [1.22, -5.2, 40.06], [-1.65, -5.2, 39.18], [0.41, -3.31, 38.32], [2.46, -5.2, 37.42], [-0.4, -5.23, 36.51], [1.66, -3.26, 35.73], [-1.21, -3.31, 34.81], [0.99, -4.91, 33.86], [2.96, -7.13, 32.97], [-0.2, -3.29, 32.22], [4.09, -10.86, 45.11], [5.83, -8.97, 44.38], [-2.04, -3.31, 43.55], [4.92, -10.86, 42.61], [6.97, -8.97, 41.78], [4.09, -8.97, 40.92], [-3.68, -3.31, 40.06], [3.26, -10.86, 39.18], [5.32, -8.97, 38.32], [-2.43, -3.29, 37.46], [4.52, -10.86, 36.61], [6.56, -8.96, 35.69], [3.74, -9.03, 34.78], [-3.98, -3.36, 33.98], [-2.0, -5.35, 33.2], [4.93, -9.21, 32.26], [4.09, -3.31, 45.11], [-3.99, -8.97, 44.38], [-2.04, -10.86, 43.55], [-4.89, -10.86, 42.61], [-2.84, -8.97, 41.78], [-5.72, -8.97, 40.92], [-3.68, -10.86, 40.06], [3.26, -3.31, 39.18], [-4.49, -8.97, 38.32], [-2.44, -10.88, 37.45], [-5.32, -10.85, 36.58], [-3.36, -9.06, 35.76], [-6.2, -8.99, 34.89], [-4.07, -10.76, 33.89], [-2.1, -12.8, 33.11], [-5.02, -8.8, 32.36], [-0.82, -1.42, 45.11], [-8.9, -7.08, 44.38], [-6.95, -8.97, 43.55], [0.01, -1.42, 42.61], [-7.75, -7.08, 41.78], [9.0, -7.08, 40.92], [1.22, -1.42, 40.06], [-1.65, -1.43, 39.18], [0.41, -14.63, 38.32], [-7.38, -8.95, 37.47], [-0.41, -1.42, 36.56], [-8.23, -7.06, 35.68], [8.58, -7.08, 34.82], [0.84, -1.43, 33.85], [2.91, -3.22, 32.96], [0.01, -14.66, 32.05], [4.09, -7.08, 45.11], [5.83, -5.2, 44.38], [7.77, -7.09, 43.55], [4.92, -7.08, 42.61], [-2.84, -12.75, 41.78], [4.09, -5.2, 40.92], [6.13, -7.08, 40.06], [3.26, -7.09, 39.18], [5.32, -5.2, 38.32], [7.36, -7.07, 37.43], [4.5, -7.08, 36.53], [6.51, -5.19, 35.65], [3.7, -5.16, 34.75], [5.74, -7.13, 33.87], [7.77, -8.95, 33.13], [4.98, -5.09, 32.29], [-5.73, -7.08, 45.11], [-3.99, -5.2, 44.38], [-2.04, -7.09, 43.55], [-4.89, -7.08, 42.61], [-2.84, -5.2, 41.78], [-5.72, -5.2, 40.92], [-3.68, -7.08, 40.06], [-6.55, -7.09, 39.18], [-4.49, -5.2, 38.32], [-2.51, -7.1, 37.58], [-5.35, -7.1, 36.64], [-3.34, -5.13, 35.79], [-6.14, -5.2, 34.95], [-4.21, -7.08, 34.12], [-2.05, -8.82, 33.17], [-4.86, -5.25, 32.39], [-0.82, -12.74, 45.11], [0.92, -10.86, 44.38], [2.86, -12.75, 43.55], [0.01, -12.74, 42.61], [2.06, -10.86, 41.78], [-0.82, -10.86, 40.92], [1.22, -12.75, 40.06], [-1.65, -12.75, 39.18], [0.41, -10.86, 38.32], [2.43, -12.75, 37.47], [-0.42, -12.74, 36.54], [1.66, -10.88, 35.69], [-1.23, -10.86, 34.77], [0.82, -12.67, 33.76], [-6.93, -7.03, 33.25], [-0.54, -10.92, 32.03], [-0.82, -8.97, 45.11], [0.92, -7.08, 44.38], [2.86, -8.97, 43.55], [0.01, -8.97, 42.61], [2.06, -7.08, 41.78], [-0.82, -7.08, 40.92], [1.22, -8.97, 40.06], [-1.65, -8.97, 39.18], [0.41, -7.08, 38.32], [2.46, -8.98, 37.43], [-0.39, -8.96, 36.5], [1.74, -7.1, 35.68], [-1.8, -7.1, 35.17], [1.01, -9.42, 33.58], [3.07, -11.01, 33.09], [0.09, -7.16, 33.61]], "largest_force_eV_per_A": 0.076}, "notes_on_the_results": {"warnings": ["The joined cell has rearranged, moving an atom of As in Ba₂ZnAs₂ by 1.9 Å and an atom of Al in TiAl₃ by 1.4 Å, and another search could end elsewhere.", "The crystals have begun to react or mix, and the values include that. These atoms have lost at least half of their shortest bonds to their own crystal, and are bonded to the other: 1 As of Ba₂ZnAs₂ (from Zn to Ti) and 1 As of Ba₂ZnAs₂ (from Zn to Al)."]}, "run_times": ["structure search with the learned potential PET-MAD and D3 (248 atoms): 459 s on 16 vCPUs (AMD EPYC).", "r²SCAN+rVV10 potentials and edges of a bulk crystal in our DFT code (10 atoms): 11 s on 16 vCPUs (AMD EPYC).", "HSE06 band edges of a bulk crystal in our DFT code (10 atoms): 13 s on 16 vCPUs (AMD EPYC).", "r²SCAN+rVV10 relaxation of a slab in our DFT code, 5 runs (120 to 248 atoms): 76 to 1,916 s each on 16 vCPUs (Intel Xeon).", "r²SCAN+rVV10 single point of a slab in our DFT code, 3 runs (120 to 248 atoms): 286 to 711 s each on 60 vCPUs (Intel Xeon).", "r²SCAN+rVV10 single point of a slab in our DFT code, 2 runs (128 atoms): 179 to 237 s each on 16 vCPUs (Intel Xeon)."]}